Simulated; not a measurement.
{"formula": "Fr2VTeSe2", "space_group": "C2/m", "property": "a calculation that gave no result", "of": {"calculation": "an absorption spectrum", "settings": {"gap": "HSE06", "wavelength": 589, "thickness": 500}}, "method": {"name": "an absorption spectrum, for the crystal as relaxed in r²SCAN+rVV10", "program": "dft"}, "notes": ["The remaining notes are on the crystal's structure and ground state.", "Nearly all the compounds of Fr from which the hull is built are copies of like elements' compounds, so a missing competing phase is likelier than usual.", "Without a U, the gap in r²SCAN+rVV10 of a compound with moments on an open d shell can be several times too narrow.", "r²SCAN+rVV10 can choose the wrong magnetic order, or give one to a crystal that really has none."], "structure": {"cell": {"a": 14.577, "b": 7.684, "c": 10.603, "beta": 125.24}, "sites": [["Fr", "4i", 0.0733, 0, 0.3542], ["Fr", "4i", 0.2751, 0, 0.1646], ["V", "4i", 0.3996, 0, 0.8441], ["Te", "4i", 0.4, 0, 0.6082], ["Se", "4g", 0, 0.2552, 0], ["Se", "4i", 0.2217, 0, 0.7797]], "relaxed_in": "r²SCAN+rVV10", "starting_structure": "a guess, made by putting other elements into another crystal's structure, with its cell estimated from like compounds, by learned potentials and a fit to DFT's volumes"}, "ground_state": {"method": "r²SCAN+rVV10", "program": "dft", "energy_above_hull_meV_per_atom": 23, "magnetic_order": "antiferromagnetic"}, "notes_on_the_results": {"notes": ["It was stopped before it finished."]}, "run_times": {"this_calculation": ["r²SCAN+rVV10 single point with independent-particle optics, unfinished (24 atoms, 54 k-points, 181 empty bands, spin-polarised): 6.3 h on 16 vCPUs (Intel Xeon)."]}}